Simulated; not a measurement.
{"property": "how strain changes a point defect's energies", "host": "bixbyite Y2O3", "formula": "Y2O3", "defect": "Ge on a site of Y", "symbol": "Ge_Y", "method": "Plane-wave PAW DFT, in a supercell of 160 sites with one k-point away from Γ, Gaussian smearing of 0.01 eV and no symmetry, at 0 K and without vibrations, dispersion or spin–orbit coupling. Each charge starts from its own lowest site, structure and spin, which a search of many sites, rebonded shapes and random moves had found in r²SCAN and HSE06, without strain and with an older build. HSE06 relaxed the atoms to 0.005 eV/Å without strain, and to 0.01 at each strain of the series. DD-r²SCAN and r²SCAN each moved the atoms again, without strain. Each method has its own lattice and elastic constants, and its cutoff's middle is 510 eV in HSE06, 570 eV in DD-r²SCAN and 570 eV in r²SCAN. DD-r²SCAN is a dielectric-dependent global hybrid on r²SCAN, whose 26.7% of exact exchange is the inverse of r²SCAN's optical permittivity. Each relaxed cell was searched for lower electronic states. A strained one starts from the unstrained structure and magnetic order, so another form may come lower under strain. Dipoles come from the stress less the perfect supercell's, averaged over the defect's own symmetry. Charged formation energies have Kumagai and Oba's correction, with r²SCAN's static permittivity and its slope in the strain. Their dipoles take the band edge's own slope, in place of the program's estimated offset.", "known_error": "Against measurements, and as a share of their mean size, HSE06 missed the volumes of 12 dopants in Si, Ge, GaAs and diamond by 20% on average, the pressure shifts of 16 levels in Si, Ge, GaAs and InP by 19%, and the traceless dipoles of 6 defects in Si and diamond by 26%, with every clear sign right. Most of those levels' shifts are largely the band's own. No other host was checked, and so no oxide or nitride.", "definitions": "Strain and stress are positive in tension. The conventional cell's a lies along x and its b in the plane of x and y, and tensors are listed as xx, yy, zz, yz, xz and xy. The elastic dipole is minus the formation energy's slope in the strain, with the atoms' chemical potentials fixed. The relaxation volume is that energy's slope in the pressure, where 1 Å³ is 6.24 meV/GPa. It's the crystal's change of volume at a fixed number of sites. An atom's listed neighbours are only its nearest, and may leave out bonds that are over about a tenth longer. A charged defect's values depend on where its electrons go, and have the Fermi level tied to the valence band's top unless they name the conduction band. Where a strain splits either edge, dipoles and slopes take its mean, while the series takes the highest valence state and the lowest conduction one. Under biaxial strain the crystal is a film on the named plane with a free face, and under uniaxial stress a bar along the named direction with free sides, both by linear elasticity. Slopes are for the printed orientation under each equivalent plane or direction. The series takes at each sign the one that lowers the energy most, as if the defect could turn. Each charge is oriented and turned by itself, so the difference of two charges' printed slopes needn't be a level's. The values hold only for the printed form and its copies under the host's symmetry. Any form on an unlike site or along an unlike bond wasn't strained, though it can lie close in energy and have slopes of the other sign.", "notes": ["By the search it can also take the charge -3 and -2, at which it wasn't strained."], "host_crystal": {"space_group": "Ia-3", "a_b_c_Å": {"HSE06": [10.587, 10.587, 10.587], "DD-r²SCAN": [10.566, 10.566, 10.566], "r²SCAN": [10.609, 10.609, 10.609]}, "volume_per_atom_Å3": {"HSE06": 14.83, "DD-r²SCAN": 14.75, "r²SCAN": 14.93}, "bulk_modulus_GPa": {"HSE06": 149, "DD-r²SCAN": 156, "r²SCAN": 149}, "elastic_constants_in_HSE06_GPa": {"C11": 226, "C12": 110, "C44": 76}, "band_gap_eV": {"HSE06": 5.69, "DD-r²SCAN": 6.87, "r²SCAN": 4.67}, "gap_under_pressure_meV_per_GPa": {"HSE06": 28.9, "DD-r²SCAN": 29.2, "r²SCAN": 27.2}, "dipole_to_add_per_unit_charge_for_the_conduction_band_in_HSE06_eV": [4.3, 4.3, 4.3, 0.0, 0.0, 0.0]}, "states": [{"charge": 1, "net_spin_μB": 0, "structure_in_HSE06": {"point_group_within_0.1_Å": "2", "in_words": "One Ge has 4 O at 1.81 Å, and lies 0.28 Å from a site of Y, which in the perfect crystal has 6 neighbours at a mean 2.28 Å. The host's other largest moves are O by 0.57 Å, O by 0.57 Å, O by 0.32 Å and O by 0.32 Å.", "nearest_atoms_Å": ["Ge 0.00 0.00 0.00", "O 1.16 -1.01 0.95", "O 1.16 1.01 -0.95", "O -0.82 1.19 1.09", "O -0.82 -1.19 -1.09", "O -1.67 1.47 -1.69", "O -1.67 -1.47 1.69"]}, "Bader_charges_and_volumes_in_HSE06": "Ge +2.46 e and 7.7 Å³; the perfect host's O -1.49 e and 16.2 Å³; the perfect host's Y +2.23 e and 12.8 Å³", "elastic_dipole_eV": {"HSE06": [-10.9, -8.4, -8.1, -2.5, 0.0, 0.0], "DD-r²SCAN": [-12.1, -9.5, -9.3, -2.7, 0.0, 0.0], "r²SCAN": [-11.2, -8.7, -8.6, -2.5, 0.0, 0.0]}, "relaxation_volume_Å3": {"HSE06": -9.9, "DD-r²SCAN": -10.6, "r²SCAN": -10.2}, "relaxation_volume_with_the_Fermi_level_at_the_conduction_band_Å3": {"HSE06": -5.2, "DD-r²SCAN": -5.9, "r²SCAN": -5.9}, "slopes_of_the_formation_energy": {"meV_per_%_of_biaxial_strain": {"(0 0 1)": {"HSE06": 114, "DD-r²SCAN": 124, "r²SCAN": 114}, "(0 1 0)": {"HSE06": 108, "DD-r²SCAN": 119, "r²SCAN": 110}, "(1 0 0)": {"HSE06": 59, "DD-r²SCAN": 67, "r²SCAN": 60}}, "meV_per_%_of_strain_under_uniaxial_stress": {"[1 1 0], [1 -1 0]": {"HSE06": 46, "DD-r²SCAN": 50, "r²SCAN": 46}, "[1 0 -1], [1 0 1]": {"HSE06": 43, "DD-r²SCAN": 48, "r²SCAN": 44}, "[0 1 -1]": {"HSE06": -6, "DD-r²SCAN": -5, "r²SCAN": -5}, "[0 1 1]": {"HSE06": 53, "DD-r²SCAN": 59, "r²SCAN": 54}}}}, {"charge": -1, "net_spin_μB": 0, "structure_in_HSE06": {"point_group_within_0.1_Å": "1", "in_words": "One Ge has 3 O at 2.00 to 2.06 Å, and lies 0.35 Å from a site of Y, which in the perfect crystal has 6 neighbours at a mean 2.28 Å. The host's other largest moves are O by 0.38 Å, O by 0.34 Å and O by 0.33 Å.", "nearest_atoms_Å": ["Ge 0.00 0.00 0.00", "O -1.35 -0.81 1.24", "O -0.88 -1.09 -1.51", "O 1.41 -1.22 0.88", "O -1.40 1.99 -1.40", "O 1.40 1.83 1.60", "O 1.83 1.54 -1.66"]}, "Bader_charges_and_volumes_in_HSE06": "Ge +1.34 e and 16.7 Å³", "elastic_dipole_eV": {"HSE06": [4.5, 6.9, 5.0, 0.8, -1.6, -0.7], "DD-r²SCAN": [4.5, 7.5, 5.2, 0.7, -1.9, -0.7], "r²SCAN": [4.2, 6.6, 4.7, 0.8, -1.7, -0.7]}, "relaxation_volume_Å3": {"HSE06": 5.9, "DD-r²SCAN": 5.9, "r²SCAN": 5.6}, "relaxation_volume_with_the_Fermi_level_at_the_conduction_band_Å3": {"HSE06": 1.3, "DD-r²SCAN": 1.2, "r²SCAN": 1.2}, "slopes_of_the_formation_energy": {"meV_per_%_of_biaxial_strain": {"(0 0 1)": {"HSE06": -65, "DD-r²SCAN": -68, "r²SCAN": -60}, "(0 1 0)": {"HSE06": -27, "DD-r²SCAN": -22, "r²SCAN": -22}, "(1 0 0)": {"HSE06": -76, "DD-r²SCAN": -82, "r²SCAN": -71}}, "meV_per_%_of_strain_under_uniaxial_stress": {"[1 1 0]": {"HSE06": -18, "DD-r²SCAN": -19, "r²SCAN": -16}, "[1 -1 0]": {"HSE06": -34, "DD-r²SCAN": -36, "r²SCAN": -33}, "[1 0 -1]": {"HSE06": -30, "DD-r²SCAN": -32, "r²SCAN": -29}, "[1 0 1]": {"HSE06": 8, "DD-r²SCAN": 14, "r²SCAN": 11}, "[0 1 -1]": {"HSE06": -21, "DD-r²SCAN": -25, "r²SCAN": -20}, "[0 1 1]": {"HSE06": -40, "DD-r²SCAN": -42, "r²SCAN": -38}}}}], "levels": [{"transition": "(+1/-1)", "notes": ["These charges' lowest forms are different centres, on unlike sites. So this level and its shifts hold only if the defect can move from one to the other."], "above_the_valence_band_eV": {"HSE06": 3.7, "DD-r²SCAN": 4.56, "r²SCAN": 2.91}, "growth_of_its_distance_from_the_valence_band_meV_per_GPa": {"HSE06": 49, "DD-r²SCAN": 51, "r²SCAN": 49}, "growth_of_its_distance_from_the_conduction_band_meV_per_GPa": {"HSE06": -20, "DD-r²SCAN": -22, "r²SCAN": -22}}], "agreement_of_the_methods": "Each of the defect's volumes and slopes has 3 methods. Of the 21 that aren't close to zero, they agree on every sign, and their range is a median 10% of the largest size. They agree on the order of the charges' volumes.", "series_in_HSE06": {"hydrostatic_pressure": {"volume_change_%": [-1.5, 0.0, 1.5], "pressure_GPa": [2.31, 0.0, -2.16], "band_gap_eV": [5.75, 5.685, 5.621], "charge_+1": {"change_in_formation_energy_meV": [-145, 0, 129], "the_same_at_the_conduction_band_meV": [-80, 0, 65], "mean_distance_from_Ge_to_its_4_nearest_O_Å": [1.809, 1.811, 1.813]}, "charge_-1": {"change_in_formation_energy_meV": [78, 0, -87], "mean_distance_from_Ge_to_its_3_nearest_O_Å": [2.042, 2.038, 2.035]}, "(+1/-1)_between_different_centres_above_the_valence_band_eV": [3.811, 3.699, 3.591]}, "biaxial_strain_on_(0 0 1)_unless_another_is_named": {"strain_%": [-2.0, -1.0, 0.0, 1.0, 2.0], "stress_GPa": [-4.82, -2.34, 0.0, 2.22, 4.31], "volume_change_per_unit_strain": 1.02, "band_gap_eV": [5.732, 5.714, 5.685, 5.617, 5.537], "rise_of_the_valence_top_beyond_its_mean_slope_meV": [33, 13, 0, 23, 56], "charge_+1": {"plane": ["(0 0 1)", "(0 0 1)", null, "(1 0 0)", "(1 0 0)"], "change_in_formation_energy_meV": [-229, -109, 0, 72, 138], "the_same_at_the_conduction_band_meV": [-182, -80, 0, 4, -11], "mean_distance_from_Ge_to_its_4_nearest_O_Å": [1.808, 1.809, 1.811, 1.811, 1.811]}, "charge_-1": {"plane": ["(0 1 0)", "(0 1 0)", null, "(1 0 0)", "(1 0 0)"], "change_in_formation_energy_meV": [-6, 7, 0, -109, -247], "mean_distance_from_Ge_to_its_3_nearest_O_Å": [2.019, 2.029, 2.038, 2.028, 2.018]}, "(+1/-1)_between_different_centres_above_the_valence_band_eV": [3.81, 3.757, 3.699, 3.608, 3.507]}, "uniaxial_stress_along_[1 1 0]_unless_another_is_named": {"strain_%": [-1.0, 0.0, 1.0], "stress_GPa": [-1.86, 0.0, 1.8], "volume_change_per_unit_strain": 0.41, "band_gap_eV": [5.696, 5.685, 5.658], "rise_of_the_valence_top_beyond_its_mean_slope_meV": [5, 0, 8], "charge_+1": {"direction": ["[0 1 1]", null, "[0 1 -1]"], "change_in_formation_energy_meV": [-52, 0, -1], "the_same_at_the_conduction_band_meV": [-41, 0, -29], "mean_distance_from_Ge_to_its_4_nearest_O_Å": [1.81, 1.811, 1.811]}, "charge_-1": {"direction": ["[1 0 1]", null, "[0 1 1]"], "change_in_formation_energy_meV": [-17, 0, -51], "mean_distance_from_Ge_to_its_3_nearest_O_Å": [2.031, 2.038, 2.035]}, "(+1/-1)_between_different_centres_above_the_valence_band_eV": [3.716, 3.699, 3.674]}}, "run_times": ["HSE06 relaxation and search for lower states of the perfect supercell, in the DFT code (160 atoms): 39 s on one H200.", "HSE06 relaxation and search for lower states, in the DFT code, 2 runs (160 atoms): 37 to 38 s each on one H200.", "HSE06 relaxations and searches for lower states under strain of the perfect supercell, in the DFT code, 5 runs (160 atoms): 62 to 134 s each on one H200.", "HSE06 relaxations and searches for lower states under strain of the perfect supercell, in the DFT code, 2 runs (160 atoms): 76 to 123 s each on one H100.", "HSE06 relaxations and searches for lower states under strain, in the DFT code, 2 runs (160 atoms): 242 to 246 s each on one H200.", "DD-r²SCAN relaxation and search for lower states of the perfect supercell, in the DFT code (160 atoms): 51 s on one H200.", "DD-r²SCAN relaxation and search for lower states, in the DFT code, 2 runs (160 atoms): 53 to 54 s each on one H200.", "r²SCAN relaxation and search for lower states of the perfect supercell, in the DFT code (160 atoms): 117 s on 16 vCPUs (AMD EPYC).", "r²SCAN relaxation and search for lower states, in the DFT code, 2 runs (160 atoms): 178 to 1,663 s each on 16 vCPUs (AMD EPYC, Intel Xeon)."]}